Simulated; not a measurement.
{"material": "Fm-3m SrTe(100) on P-3m1 SrMg₂N₂(0001)", "family": "junctions of semiconductors and insulators", "design": {"substrate": "SrMg2N2", "film": "SrTe", "fit": 1}, "method": "One abrupt interface between two stoichiometric slabs in vacuum, at 0 K, with the film strained to the substrate. Each crystal was relaxed beforehand in r²SCAN+rVV10 in VASP. The learned potential PET-MAD ranked its faces and endings, and with D3 chose the arrangement, and but for a ferromagnet set the film's thinning and inner displacements and each slab's far face, which DFT holds as they are. r²SCAN+rVV10 in our DFT code (PAW, 480 eV, dipole correction) relaxed up to 6 Å on each side of the interface, and the same atoms of each slab alone, for up to three pairs of endings. The values are those of the pair with the highest work of separation less what its two cuts cost in the potential. Band edges are those of the unstrained bulk crystals in HSE06, plus any spin–orbit shift from r²SCAN in VASP, lined up by the atoms' potentials in each slab's middle, and followed to the interface along any field there.", "check_against_measurements": {"summary": "The valence offsets were compared with published measurements on 103 pairs, whatever face was measured, and the conduction offsets on 40, many of them derived from measured gaps. They were 0.91 and 0.93 eV off (root mean square). Half of the valence offsets were within 0.38 eV, but 19 missed by over 1 eV, and the worst by 3.9 eV. Sorted afterwards, those with a face that is said to be made neutral by a partly filled plane, or with a warning of a field, did no better than predicting no change, and those with a gap of over 6 eV were about 1.2 eV off. The work and the dipole are unchecked. About a fifth of the library was added after this comparison: most of its magnets, ordered alloys and semimetals, every crystal of over 24 atoms, and those with Pr, Nd or a noble gas.", "properties": {"valence offset": {"bar": "missed, with a mean error in a change of 0.92 eV, against a bar of 0.35 and 1.76 for predicting no change", "least_change_taken_as_resolved": "0.95 eV"}, "conduction offset": {"bar": "missed, with a mean error in a change of 0.70 eV, against a bar of 0.35 and 1.42 for predicting no change", "least_change_taken_as_resolved": "0.95 eV"}}}, "known_limit": "Our DFT code often warns that a k-mesh, which is shifted off Γ, lacks the crystal's symmetry. For 107 bulk crystals with that warning, the HSE06 gaps were within 0.1 eV of VASP's. Its effect on the slabs is untested.", "warnings": ["Nothing tests whether the two crystals would react, or whether this interface could be grown. Other faces, endings or oxygen contents can give very different values."], "substrate": {"formula": "SrMg2N2", "space_group": "P-3m1", "lattice_lengths_A": [3.603, 3.603, 6.334], "face": "(0001)", "cells_in_the_ending": 1, "outer_planes_before_relaxing": "Mg, N at 0.6 Å, Sr at 2.3 Å", "hse06_gap_eV": 2.95, "spin_orbit_coupling_included": true, "bare_ionisation_energy_eV": 3.93, "bare_electron_affinity_eV": 0.99}, "film": {"formula": "SrTe", "space_group": "Fm-3m", "lattice_lengths_A": [6.679, 6.679, 6.679], "face": "(100)", "cells_in_the_ending": 1, "outer_planes_before_relaxing": "SrTe, SrTe at 3.3 Å", "hse06_gap_eV": 2.2, "spin_orbit_coupling_included": true, "bare_ionisation_energy_eV": 4.62, "bare_electron_affinity_eV": 2.42}, "fit": "6 cells of SrTe(100) on 12 of SrMg₂N₂(0001), with [01-3] along [11-20], in 134.9 Å² and 252 atoms; the film is strained by +3.9% and −3.0% in the plane and +0.1% along its normal", "values": {"valence_offset_eV": -0.48, "conduction_offset_eV": -1.23, "work_of_separation_J_per_m2": 0.49, "shortest_distance_across_A": 2.69, "interface_dipole_eV": 0.2, "alignment": "staggered (type II), with the lower conduction edge in SrTe and the higher valence edge in SrMg₂N₂"}, "standard_errors": {}, "definitions": {"valence_offset_eV": "The film's valence edge less the substrate's.", "conduction_offset_eV": "The film's conduction edge less the substrate's.", "work_of_separation_J_per_m2": "The energy to part the interface into two relaxed slabs, with the film still strained.", "shortest_distance_across_A": "The shortest distance between an atom of the substrate and one of the film.", "interface_dipole_eV": "How far joining raises the film's levels against the substrate's, from where a common vacuum level puts them."}, "search": ["the learned potential PET-MAD, with D3's dispersion, relaxed 32 placings, and has a work of separation of 0.61 J/m² for this one", "SrMg₂N₂ ends, before relaxing and in one cell of its face, in Mg, N at 0.6 Å, Sr at 2.3 Å", "SrTe ends, before relaxing and in one cell of its face, in SrTe, SrTe at 3.3 Å"], "other_endings": [], "bonding": "shortest distance across 2.69 Å (Sr–N, the film's atom first); contacts within 1.17 times their covalent radii and 0.7 Å of both atoms' shortest: Sr–N 2.2 per nm² at 2.69–2.75 Å, Te–Mg 5.2 per nm² at 2.92–3.24 Å, Sr–Mg 5.9 per nm² at 3.18–3.77 Å", "structure": {"cell_A": [[-10.808, 0.0, 0.0], [3.603, -12.48, 0.0], [0.0, 0.0, 50.4]], "symbols": "Mg N Sr N Mg Mg N Sr N Mg Mg N Sr N Mg Mg N Sr N Mg Mg N Sr N Mg Mg N Sr N Mg Mg N Sr N Mg Mg N Sr N Mg Mg N Sr N Mg Mg N Sr N Mg Mg N Sr N Mg Mg N Sr N Mg Mg N Sr N Mg Mg N Sr N Mg Mg N Sr N Mg Mg N Sr N Mg Mg N Sr N Mg Mg N Sr N Mg Mg N Sr N Mg Mg N Sr N Mg Mg N Sr N Mg Mg N Sr N Mg Mg N Sr N Mg Mg N Sr N Mg Mg N Sr N Mg Mg N Sr N Mg Mg N Sr N Mg Mg N Sr N Mg Mg N Sr N Mg Mg N Sr N Mg Mg N Sr N Mg Mg N Sr N Mg Mg N Sr N Mg Mg N Sr N Mg Mg N Sr N Mg Mg N Sr N Mg Sr Te Sr Te Sr Te Sr Te Sr Te Sr Te Sr Te Sr Te Sr Te Sr Te Sr Te Sr Te Sr Te Sr Te Sr Te Sr Te Sr Te Sr Te Sr Te Sr Te Sr Te Sr Te Sr Te Sr Te Sr Te Sr Te Sr Te Sr Te Sr Te Sr Te Sr Te Sr Te Sr Te Sr Te Sr Te Sr Te", "substrate_atoms": 180, "positions_from_the_learned_potential_A": [[-3.6, -8.32, 6.73], [-5.4, -7.28, 7.32], [-5.39, -9.35, 9.08], [-3.6, -8.32, 10.88], [-5.4, -7.28, 11.43], [-3.6, -8.32, 13.08], [-5.4, -7.28, 13.64], [-5.4, -9.36, 15.42], [-3.6, -8.32, 17.2], [-5.4, -7.28, 17.76], [-3.62, -8.32, 19.41], [-5.38, -7.28, 19.99], [-5.44, -9.39, 21.86], [-3.56, -8.43, 24.1], [-5.37, -7.22, 24.25], [-5.4, -5.2, 6.73], [-7.21, -4.16, 7.32], [-7.2, -6.23, 9.08], [-5.4, -5.2, 10.88], [-7.21, -4.16, 11.43], [-5.4, -5.2, 13.08], [-7.21, -4.16, 13.64], [-7.21, -6.24, 15.42], [-5.4, -5.2, 17.2], [-7.21, -4.16, 17.76], [-5.42, -5.19, 19.43], [-7.21, -4.16, 19.93], [-7.18, -6.24, 21.8], [-5.36, -5.22, 23.4], [-7.26, -4.15, 24.12], [-7.21, -2.08, 6.73], [-9.01, -1.04, 7.32], [-9.0, -3.11, 9.08], [-7.2, -2.08, 10.88], [-9.01, -1.04, 11.43], [-7.21, -2.08, 13.08], [-9.01, -1.04, 13.64], [-9.01, -3.12, 15.42], [-7.21, -2.08, 17.2], [-9.01, -1.04, 17.76], [-7.18, -2.09, 19.4], [-9.01, -1.04, 19.95], [-8.97, -3.14, 21.66], [-7.17, -2.09, 23.43], [-8.94, -1.09, 23.94], [-0.0, -8.32, 6.73], [-1.8, -7.28, 7.32], [-1.79, -9.35, 9.08], [0.0, -8.32, 10.88], [-1.8, -7.28, 11.43], [0.0, -8.32, 13.08], [-1.8, -7.28, 13.64], [-1.8, -9.36, 15.42], [0.0, -8.32, 17.2], [-1.8, -7.28, 17.76], [-0.0, -8.32, 19.42], [-1.82, -7.26, 19.96], [-1.84, -9.35, 21.7], [-0.04, -8.31, 23.21], [-1.67, -7.33, 24.24], [-1.8, -5.2, 6.73], [-3.6, -4.16, 7.32], [-3.59, -6.23, 9.08], [-1.8, -5.2, 10.88], [-3.6, -4.16, 11.43], [-1.8, -5.2, 13.08], [-3.6, -4.16, 13.64], [-3.6, -6.24, 15.42], [-1.8, -5.2, 17.2], [-3.6, -4.16, 17.76], [-1.8, -5.18, 19.41], [-3.59, -4.18, 19.99], [-3.62, -6.22, 21.72], [-1.68, -5.15, 24.08], [-3.63, -4.2, 24.23], [-3.6, -2.08, 6.73], [-5.4, -1.04, 7.32], [-5.39, -3.11, 9.08], [-3.6, -2.08, 10.88], [-5.4, -1.04, 11.43], [-3.6, -2.08, 13.08], [-5.4, -1.04, 13.64], [-5.4, -3.12, 15.42], [-3.6, -2.08, 17.2], [-5.4, -1.04, 17.76], [-3.6, -2.09, 19.43], [-5.39, -1.04, 19.94], [-5.4, -3.13, 21.81], [-3.63, -2.1, 23.52], [-5.43, -0.94, 24.07], [-1.8, -11.44, 6.73], [-3.6, -10.4, 7.32], [-3.59, -12.47, 9.08], [-1.8, -11.44, 10.88], [-3.6, -10.4, 11.43], [-1.8, -11.44, 13.08], [-3.6, -10.4, 13.64], [-7.21, -0.0, 15.42], [-1.8, -11.44, 17.2], [-3.6, -10.4, 17.76], [-1.79, -11.44, 19.41], [-3.61, -10.39, 19.95], [-7.19, -0.0, 21.65], [-1.81, -11.43, 23.25], [-3.58, -10.62, 24.13], [-7.21, -8.32, 6.73], [1.8, -7.28, 7.32], [1.81, -9.35, 9.08], [-7.2, -8.32, 10.88], [1.8, -7.28, 11.43], [-7.21, -8.32, 13.08], [1.8, -7.28, 13.64], [1.8, -9.36, 15.42], [-7.21, -8.32, 17.2], [1.8, -7.28, 17.76], [-7.19, -8.31, 19.43], [1.8, -7.29, 19.96], [1.81, -9.34, 21.73], [-7.22, -8.28, 23.56], [1.68, -7.3, 24.02], [-9.01, -5.2, 6.73], [-0.0, -4.16, 7.32], [0.01, -6.23, 9.08], [-9.0, -5.2, 10.88], [0.0, -4.16, 11.43], [-9.01, -5.2, 13.08], [0.0, -4.16, 13.64], [0.0, -6.24, 15.42], [-9.01, -5.2, 17.2], [0.0, -4.16, 17.76], [-9.0, -5.22, 19.41], [-0.0, -4.16, 19.96], [-0.0, -6.22, 21.72], [-8.99, -5.22, 23.37], [0.21, -4.07, 24.12], [-0.0, -2.08, 6.73], [-1.8, -1.04, 7.32], [-1.79, -3.11, 9.08], [0.0, -2.08, 10.88], [-1.8, -1.04, 11.43], [0.0, -2.08, 13.08], [-1.8, -1.04, 13.64], [-1.8, -3.12, 15.42], [0.0, -2.08, 17.2], [-1.8, -1.04, 17.76], [-0.01, -2.07, 19.43], [-1.8, -1.04, 19.99], [-1.79, -3.09, 21.85], [0.03, -2.05, 23.43], [-1.85, -1.11, 24.31], [1.8, -11.44, 6.73], [-0.0, -10.4, 7.32], [0.01, -12.47, 9.08], [1.8, -11.44, 10.88], [0.0, -10.4, 11.43], [1.8, -11.44, 13.08], [0.0, -10.4, 13.64], [-3.6, -0.0, 15.42], [1.8, -11.44, 17.2], [0.0, -10.4, 17.76], [1.8, -11.44, 19.42], [0.01, -10.4, 19.96], [-3.61, -0.02, 21.76], [1.68, -11.39, 24.08], [-0.15, -10.29, 23.99], [-5.4, -11.44, 6.73], [-7.21, -10.4, 7.32], [-7.2, -12.47, 9.08], [-5.4, -11.44, 10.88], [-7.21, -10.4, 11.43], [-5.4, -11.44, 13.08], [-7.21, -10.4, 13.64], [0.0, 0.0, 15.42], [-5.4, -11.44, 17.2], [-7.21, -10.4, 17.76], [-5.42, -11.43, 19.42], [-7.21, -10.39, 19.99], [3.59, -12.47, 21.81], [-5.43, -11.48, 23.45], [-7.2, -10.34, 24.32], [-1.98, -1.68, 43.54], [-9.49, -0.64, 43.67], [-9.48, -0.64, 40.33], [-1.98, -1.68, 40.28], [-1.98, -1.68, 36.98], [-9.49, -0.64, 36.98], [-9.49, -0.64, 33.64], [-1.98, -1.68, 33.64], [-1.99, -1.7, 30.37], [-9.46, -0.64, 30.37], [-9.56, -0.63, 27.19], [-1.98, -1.81, 27.12], [-0.18, -7.92, 43.54], [-7.69, -6.88, 43.67], [-7.68, -6.88, 40.33], [-0.18, -7.92, 40.28], [-0.18, -7.92, 36.98], [-7.68, -6.88, 36.98], [-7.68, -6.88, 33.64], [-0.18, -7.92, 33.64], [-0.2, -7.95, 30.29], [-7.7, -6.87, 30.35], [-7.7, -6.88, 27.16], [-0.06, -8.02, 26.82], [-4.38, -5.84, 43.54], [-1.08, -4.8, 43.67], [-1.07, -4.8, 40.33], [-4.38, -5.84, 40.28], [-4.38, -5.84, 36.98], [-1.08, -4.8, 36.98], [-1.08, -4.8, 33.64], [-4.38, -5.84, 33.64], [-4.38, -5.83, 30.34], [-1.1, -4.84, 30.24], [-1.32, -4.98, 26.8], [-4.57, -5.76, 26.98], [-8.58, -3.76, 43.54], [-5.29, -2.72, 43.67], [-5.27, -2.72, 40.33], [-8.59, -3.76, 40.28], [-8.58, -3.76, 36.98], [-5.28, -2.72, 36.98], [-5.28, -2.72, 33.64], [-8.58, -3.76, 33.64], [-8.65, -3.78, 30.31], [-5.33, -2.7, 30.34], [-5.36, -2.64, 27.16], [-8.66, -3.75, 26.87], [-2.58, -12.08, 43.54], [0.72, -11.04, 43.67], [0.73, -11.04, 40.33], [-2.58, -12.08, 40.28], [-2.58, -12.08, 36.98], [0.72, -11.04, 36.98], [0.72, -11.04, 33.64], [-2.58, -12.08, 33.64], [-2.54, -12.03, 30.28], [0.75, -11.05, 30.24], [1.09, -11.16, 26.81], [-2.64, -12.04, 26.81], [-6.78, -10.0, 43.54], [-3.48, -8.96, 43.67], [-3.47, -8.96, 40.33], [-6.79, -10.0, 40.28], [-6.78, -10.0, 36.98], [-3.48, -8.96, 36.98], [-3.48, -8.96, 33.64], [-6.78, -10.0, 33.64], [-6.77, -10.0, 30.39], [-3.46, -8.93, 30.24], [-3.47, -8.8, 26.79], [-6.64, -9.95, 27.14]], "relaxed_positions_A": [[-3.6, -8.32, 6.73], [-5.4, -7.28, 7.32], [-5.39, -9.35, 9.08], [-3.6, -8.32, 10.88], [-5.4, -7.28, 11.43], [-3.6, -8.32, 13.08], [-5.4, -7.28, 13.64], [-5.4, -9.36, 15.42], [-3.6, -8.32, 17.2], [-5.4, -7.28, 17.76], [-3.62, -8.33, 19.41], [-5.38, -7.28, 20.0], [-5.45, -9.39, 21.85], [-3.55, -8.44, 24.14], [-5.36, -7.22, 24.25], [-5.4, -5.2, 6.73], [-7.21, -4.16, 7.32], [-7.2, -6.23, 9.08], [-5.4, -5.2, 10.88], [-7.21, -4.16, 11.43], [-5.4, -5.2, 13.08], [-7.21, -4.16, 13.64], [-7.21, -6.24, 15.42], [-5.4, -5.2, 17.2], [-7.21, -4.16, 17.76], [-5.42, -5.19, 19.43], [-7.21, -4.16, 19.94], [-7.18, -6.24, 21.81], [-5.37, -5.22, 23.4], [-7.26, -4.15, 24.12], [-7.21, -2.08, 6.73], [-9.01, -1.04, 7.32], [-9.0, -3.11, 9.08], [-7.2, -2.08, 10.88], [-9.01, -1.04, 11.43], [-7.21, -2.08, 13.08], [-9.01, -1.04, 13.64], [-9.01, -3.12, 15.42], [-7.21, -2.08, 17.2], [-9.01, -1.04, 17.76], [-7.19, -2.09, 19.4], [-9.01, -1.04, 19.96], [-8.97, -3.15, 21.67], [-7.18, -2.09, 23.43], [-8.95, -1.09, 23.94], [-0.0, -8.32, 6.73], [-1.8, -7.28, 7.32], [-1.79, -9.35, 9.08], [0.0, -8.32, 10.88], [-1.8, -7.28, 11.43], [0.0, -8.32, 13.08], [-1.8, -7.28, 13.64], [-1.8, -9.36, 15.42], [0.0, -8.32, 17.2], [-1.8, -7.28, 17.76], [-0.0, -8.32, 19.43], [-1.82, -7.27, 19.97], [-1.83, -9.35, 21.7], [-0.04, -8.3, 23.22], [-1.67, -7.33, 24.24], [-1.8, -5.2, 6.73], [-3.6, -4.16, 7.32], [-3.59, -6.23, 9.08], [-1.8, -5.2, 10.88], [-3.6, -4.16, 11.43], [-1.8, -5.2, 13.08], [-3.6, -4.16, 13.64], [-3.6, -6.24, 15.42], [-1.8, -5.2, 17.2], [-3.6, -4.16, 17.76], [-1.8, -5.19, 19.41], [-3.59, -4.18, 20.0], [-3.64, -6.22, 21.71], [-1.68, -5.15, 24.13], [-3.62, -4.2, 24.22], [-3.6, -2.08, 6.73], [-5.4, -1.04, 7.32], [-5.39, -3.11, 9.08], [-3.6, -2.08, 10.88], [-5.4, -1.04, 11.43], [-3.6, -2.08, 13.08], [-5.4, -1.04, 13.64], [-5.4, -3.12, 15.42], [-3.6, -2.08, 17.2], [-5.4, -1.04, 17.76], [-3.6, -2.09, 19.43], [-5.39, -1.04, 19.96], [-5.4, -3.12, 21.82], [-3.63, -2.1, 23.52], [-5.44, -0.94, 24.08], [-1.8, -11.44, 6.73], [-3.6, -10.4, 7.32], [-3.59, -12.47, 9.08], [-1.8, -11.44, 10.88], [-3.6, -10.4, 11.43], [-1.8, -11.44, 13.08], [-3.6, -10.4, 13.64], [-7.21, 0.0, 15.42], [-1.8, -11.44, 17.2], [-3.6, -10.4, 17.76], [-1.79, -11.44, 19.42], [-3.61, -10.39, 19.96], [-7.19, -0.01, 21.66], [-1.81, -11.43, 23.26], [-3.58, -10.61, 24.13], [-7.21, -8.32, 6.73], [1.8, -7.28, 7.32], [1.81, -9.35, 9.08], [-7.2, -8.32, 10.88], [1.8, -7.28, 11.43], [-7.21, -8.32, 13.08], [1.8, -7.28, 13.64], [1.8, -9.36, 15.42], [-7.21, -8.32, 17.2], [1.8, -7.28, 17.76], [-7.2, -8.31, 19.43], [1.8, -7.29, 19.97], [1.8, -9.33, 21.74], [-7.22, -8.28, 23.57], [1.69, -7.29, 24.03], [-9.01, -5.2, 6.73], [-0.0, -4.16, 7.32], [0.01, -6.23, 9.08], [-9.0, -5.2, 10.88], [0.0, -4.16, 11.43], [-9.01, -5.2, 13.08], [0.0, -4.16, 13.64], [0.0, -6.24, 15.42], [-9.01, -5.2, 17.2], [0.0, -4.16, 17.76], [-9.0, -5.21, 19.41], [-0.0, -4.16, 19.97], [0.0, -6.22, 21.72], [-8.99, -5.22, 23.37], [0.2, -4.07, 24.12], [-0.0, -2.08, 6.73], [-1.8, -1.04, 7.32], [-1.79, -3.11, 9.08], [0.0, -2.08, 10.88], [-1.8, -1.04, 11.43], [0.0, -2.08, 13.08], [-1.8, -1.04, 13.64], [-1.8, -3.12, 15.42], [0.0, -2.08, 17.2], [-1.8, -1.04, 17.76], [-0.01, -2.08, 19.43], [-1.8, -1.04, 20.0], [-1.79, -3.07, 21.83], [0.03, -2.05, 23.43], [-1.84, -1.11, 24.31], [1.8, -11.44, 6.73], [-0.0, -10.4, 7.32], [0.01, -12.47, 9.08], [1.8, -11.44, 10.88], [0.0, -10.4, 11.43], [1.8, -11.44, 13.08], [0.0, -10.4, 13.64], [-3.6, 0.0, 15.42], [1.8, -11.44, 17.2], [0.0, -10.4, 17.76], [1.8, -11.44, 19.43], [0.01, -10.4, 19.98], [-3.62, -0.03, 21.77], [1.68, -11.39, 24.12], [-0.15, -10.29, 24.0], [-5.4, -11.44, 6.73], [-7.21, -10.4, 7.32], [-7.2, -12.47, 9.08], [-5.4, -11.44, 10.88], [-7.21, -10.4, 11.43], [-5.4, -11.44, 13.08], [-7.21, -10.4, 13.64], [0.0, 0.0, 15.42], [-5.4, -11.44, 17.2], [-7.21, -10.4, 17.76], [-5.42, -11.43, 19.42], [-7.21, -10.39, 20.01], [3.59, -12.48, 21.81], [-5.43, -11.48, 23.46], [-7.2, -10.34, 24.32], [-1.98, -1.69, 43.59], [-9.49, -0.64, 43.72], [-9.48, -0.64, 40.38], [-1.98, -1.68, 40.34], [-1.98, -1.69, 37.03], [-9.49, -0.65, 37.03], [-9.49, -0.65, 33.69], [-1.98, -1.69, 33.69], [-1.99, -1.7, 30.4], [-9.46, -0.65, 30.42], [-9.51, -0.63, 27.23], [-1.94, -1.81, 27.15], [-0.18, -7.93, 43.59], [-7.69, -6.88, 43.72], [-7.68, -6.88, 40.38], [-0.18, -7.92, 40.34], [-0.18, -7.93, 37.03], [-7.69, -6.89, 37.03], [-7.69, -6.89, 33.69], [-0.18, -7.93, 33.69], [-0.2, -7.96, 30.32], [-7.7, -6.88, 30.4], [-7.7, -6.89, 27.19], [-0.07, -8.02, 26.87], [-4.38, -5.85, 43.59], [-1.08, -4.8, 43.72], [-1.07, -4.8, 40.38], [-4.39, -5.84, 40.34], [-4.38, -5.85, 37.03], [-1.08, -4.81, 37.03], [-1.08, -4.81, 33.69], [-4.38, -5.85, 33.69], [-4.37, -5.84, 30.38], [-1.1, -4.84, 30.3], [-1.32, -4.98, 26.8], [-4.56, -5.77, 27.03], [-8.59, -3.77, 43.59], [-5.29, -2.72, 43.72], [-5.28, -2.72, 40.38], [-8.59, -3.76, 40.34], [-8.59, -3.77, 37.03], [-5.28, -2.73, 37.03], [-5.28, -2.73, 33.69], [-8.59, -3.77, 33.69], [-8.65, -3.79, 30.35], [-5.32, -2.71, 30.39], [-5.34, -2.65, 27.19], [-8.63, -3.76, 26.93], [-2.58, -12.09, 43.59], [0.72, -11.04, 43.72], [0.73, -11.04, 40.38], [-2.58, -12.08, 40.34], [-2.58, -12.09, 37.03], [0.72, -11.05, 37.03], [0.72, -11.05, 33.69], [-2.58, -12.09, 33.69], [-2.53, -12.03, 30.31], [0.76, -11.06, 30.3], [1.1, -11.16, 26.79], [-2.61, -12.05, 26.86], [-6.79, -10.01, 43.59], [-3.49, -8.96, 43.72], [-3.48, -8.96, 40.38], [-6.79, -10.0, 40.34], [-6.79, -10.01, 37.03], [-3.48, -8.97, 37.03], [-3.48, -8.97, 33.69], [-6.79, -10.01, 33.69], [-6.77, -10.0, 30.42], [-3.47, -8.94, 30.3], [-3.46, -8.81, 26.8], [-6.64, -9.97, 27.17]], "largest_force_eV_per_A": 0.055}, "run_times": ["structure search with the learned potential PET-MAD and D3 (252 atoms): 443 s on 16 vCPUs (AMD EPYC).", "r²SCAN+rVV10 potentials and edges of a bulk crystal in our DFT code, 2 runs (2 to 5 atoms): 6 to 7 s each on 16 vCPUs (AMD EPYC).", "HSE06 band edges of a bulk crystal in our DFT code, 2 runs (2 to 5 atoms): 7 to 9 s each on 16 vCPUs (AMD EPYC, Intel Xeon).", "r²SCAN+rVV10 relaxation of a slab in our DFT code, 3 runs (72 to 252 atoms): 28 to 1,694 s each on 16 vCPUs (AMD EPYC, Intel Xeon).", "r²SCAN+rVV10 single point of a slab in our DFT code, 3 runs (72 to 252 atoms): 21 to 424 s each on 16 vCPUs (AMD EPYC)."]}